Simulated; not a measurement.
{"material": "Fm-3m LiI(110) on Aea2 Si₂CN₄(100)", "family": "junctions of semiconductors and insulators", "design": {"substrate": "Si2CN4", "film": "LiI", "fit": 1}, "method": "One abrupt interface between two stoichiometric slabs in vacuum, at 0 K, with the film strained to the substrate. Indices are on the axes of each space group's standard setting. Each crystal was relaxed beforehand in r²SCAN+rVV10 in VASP. The learned potential PET-MAD ranked its faces and endings, and with D3 chose the arrangement, and but for magnetic metals and some other magnets set the film's thinning and inner displacements and each slab's far face, which DFT holds as they are. r²SCAN+rVV10 in our DFT code (PAW, 480 eV, dipole correction) relaxed up to 6 Å on each side of the interface, and the same atoms of each slab alone, for up to three pairs of endings. The values are those of the pair with the highest work of separation less the cost of its two cuts, which is the potential's less what the bare slabs gain in DFT. Band edges are those of the unstrained bulk crystals in HSE06, plus any spin–orbit shift from r²SCAN in VASP, lined up by the atoms' potentials in each slab's middle, and followed to the interface along any field there.", "check_against_measurements": {"summary": "The valence offsets were compared with published measurements on 103 pairs, whatever face was measured, and the conduction offsets on 40, many of them derived from measured gaps. They were 0.91 and 0.93 eV off (root mean square). Half of the valence offsets were within 0.38 eV, but 19 missed by over 1 eV, and the worst by 3.9 eV. Sorted afterwards, those with a face that is said to be made neutral by a partly filled plane, or with a warning of a field, did no better than predicting no change, and those with a gap of over 6 eV were about 1.2 eV off. The work and the dipole are unchecked. About a fifth of the library was added after this comparison: most of its magnets, ordered alloys and semimetals, every crystal of over 24 atoms, and those with Pr, Nd or a noble gas.", "properties": {"valence offset": {"bar": "missed, with a mean error in a change of 0.92 eV, against a bar of 0.35 and 1.76 for predicting no change", "least_change_taken_as_resolved": "0.95 eV"}, "conduction offset": {"bar": "missed, with a mean error in a change of 0.70 eV, against a bar of 0.35 and 1.42 for predicting no change", "least_change_taken_as_resolved": "0.95 eV"}}}, "known_limit": "Our DFT code often warns that a k-mesh, which is shifted off Γ, lacks the crystal's symmetry. For 107 bulk crystals with that warning, the HSE06 gaps were within 0.1 eV of VASP's. Its effect on the slabs is untested.", "warnings": ["Nothing tests how far the two crystals would react in time, or whether this interface could be grown. Other faces, endings or oxygen contents can give very different values."], "caution": "Some of these results are doubtful; see the notes after them.", "substrate": {"formula": "Si2CN4", "space_group": "Aea2", "lattice_lengths_A": [5.447, 13.937, 4.835], "face": "(100)", "cells_in_the_ending": 1, "outer_planes_before_relaxing": "SiN, CN₂ at 0.7 Å, SiN at 1.3 Å, SiN at 2.8 Å", "on_the_relaxed_bare_face": "each element's outermost atom lies at a depth of 0.0 Å for N, 0.4 Å for C and 0.5 Å for Si", "hse06_gap_eV": 5.77, "r2scan_rvv10_gap_without_spin_orbit_coupling_eV": 4.9, "spin_orbit_coupling_included": false, "bare_ionisation_energy_eV": 7.69, "bare_electron_affinity_eV": 1.92}, "film": {"formula": "LiI", "space_group": "Fm-3m", "lattice_lengths_A": [5.97, 5.97, 5.97], "face": "(110)", "cells_in_the_ending": 1, "outer_planes_before_relaxing": "LiI, LiI at 2.1 Å", "on_the_relaxed_bare_face": "each element's outermost atom lies at a depth of 0.0 Å for I and 0.4 Å for Li", "note": "The lattice lengths are the unstrained crystal's, and the bare levels the strained film's.", "hse06_gap_eV": 4.96, "r2scan_rvv10_gap_without_spin_orbit_coupling_eV": 4.96, "spin_orbit_coupling_included": true, "bare_ionisation_energy_eV": 6.3, "bare_electron_affinity_eV": 1.33}, "fit": "4 cells of LiI(110) on 3 of Si₂CN₄(100), with [1-12] along [011], in 101.1 Å² and 219 atoms; the film is strained by +1.1% and −0.8% in the plane and +0.1% along its normal", "values": {"valence_offset_eV": 1.18, "conduction_offset_eV": 0.37, "work_of_separation_J_per_m2": 0.49, "shortest_distance_across_A": 1.98, "interface_dipole_eV": -0.21, "alignment": "staggered (type II), with the lower conduction edge in Si₂CN₄ and the higher valence edge in LiI"}, "standard_errors": {}, "definitions": {"valence_offset_eV": "The film's valence edge less the substrate's.", "conduction_offset_eV": "The film's conduction edge less the substrate's.", "work_of_separation_J_per_m2": "The energy to part the interface into two relaxed slabs, with the film still strained.", "shortest_distance_across_A": "The shortest distance between an atom of the substrate and one of the film.", "interface_dipole_eV": "How far joining raises the film's levels against the substrate's, from where a common vacuum level puts them."}, "search": ["the learned potential PET-MAD, with D3's dispersion, relaxed 32 placings, and has a work of separation of 0.51 J/m² for this one", "Si₂CN₄ ends, before relaxing and in one cell of its face, in SiN, CN₂ at 0.7 Å, SiN at 1.3 Å, SiN at 2.8 Å", "LiI ends, before relaxing and in one cell of its face, in LiI, LiI at 2.1 Å"], "other_endings": [], "bonding": "shortest distance across 1.98 Å (Li–N, the film's atom first); contacts within 1.17 times their covalent radii and 0.7 Å of both atoms' shortest: Li–N 4.0 per nm² at 1.98–2.19 Å, I–Si 2.0 per nm² at 2.54–2.60 Å", "structure": {"cell_A": [[-2.418, 6.968, 0.0], [-12.088, -6.968, 0.0], [0.0, 0.0, 50.4]], "symbols": "N Si N C N Si N N Si N C N Si N N Si N C N Si N N Si N C N Si N N Si N C N Si N N Si N C N Si N N Si N C N Si N N Si N C N Si N N Si N C N Si N N Si N C N Si N N Si N C N Si N N Si N C N Si N N Si N C N Si N N Si N C N Si N N Si N C N Si N N Si N C N Si N N Si N C N Si N N Si N C N Si N N Si N C N Si N N Si N C N Si N N Si N C N Si N Li I Li I Li I Li I Li I Li I Li I Li I Li I Li I Li I Li I Li I Li I Li I Li I Li I Li I Li I Li I Li I Li I Li I Li I Li I Li I Li I Li I Li I Li I Li I Li I Li I Li I Li I Li I", "substrate_atoms": 147, "positions_from_the_learned_potential_A": [[-5.57, 2.68, 6.75], [-7.06, 2.33, 7.24], [-7.78, 0.84, 7.18], [-7.54, -0.37, 7.21], [-4.99, 5.42, 7.24], [-4.86, 3.79, 7.77], [-8.01, 3.5, 8.04], [-5.57, 3.74, 9.38], [-7.25, 4.1, 9.5], [-5.11, -1.2, 9.68], [-5.05, -0.04, 9.98], [-5.06, 1.13, 10.27], [-4.83, 2.79, 10.61], [-8.0, 3.19, 10.77], [-5.57, 3.17, 12.12], [-7.25, 2.82, 12.28], [-7.53, 1.2, 12.66], [-7.5, -0.0, 12.8], [-2.69, -1.2, 12.94], [-4.83, 4.15, 13.33], [-5.57, -3.17, 13.48], [-5.57, 3.8, 14.84], [-7.25, 4.15, 15.0], [-5.11, -1.2, 15.38], [-5.08, -0.0, 15.52], [-5.11, 1.2, 15.67], [-4.83, 2.82, 16.05], [-7.99, 3.17, 16.2], [-5.57, 3.17, 17.57], [-7.25, 2.82, 17.72], [-7.53, 1.2, 18.11], [-7.5, -0.0, 18.25], [-2.69, -1.2, 18.39], [-4.83, 4.15, 18.77], [-5.57, -3.17, 18.93], [-5.58, 3.77, 20.29], [-4.83, -2.78, 20.44], [-5.05, -1.13, 20.78], [-5.1, 0.03, 21.08], [-5.21, 1.19, 21.42], [-4.84, 2.85, 21.57], [-8.0, 3.25, 21.7], [-5.55, 3.43, 23.06], [-7.24, 3.13, 23.26], [-7.49, 1.52, 23.92], [-7.5, 0.31, 23.9], [-2.93, -0.91, 24.03], [-4.62, 4.48, 24.11], [-5.55, -2.83, 24.39], [-12.82, -4.29, 6.75], [-2.22, 2.33, 7.24], [-2.95, 0.84, 7.18], [-2.7, -0.37, 7.21], [-12.24, -1.54, 7.24], [-12.11, -3.18, 7.77], [-3.17, 3.5, 8.04], [-12.83, -3.23, 9.38], [-2.42, 4.1, 9.5], [-2.69, 5.76, 9.68], [-0.22, -0.04, 9.98], [-12.32, -5.84, 10.27], [-12.08, -4.18, 10.61], [-3.16, 3.19, 10.77], [-12.82, -3.8, 12.12], [-2.41, 2.82, 12.28], [-2.69, 1.2, 12.66], [-2.66, 0.0, 12.8], [-12.36, -1.2, 12.94], [-12.08, -2.82, 13.33], [-3.15, 3.8, 13.48], [-12.82, -3.17, 14.84], [-2.41, 4.15, 15.0], [-2.69, 5.77, 15.38], [-0.24, -0.0, 15.52], [-12.36, -5.77, 15.67], [-12.08, -4.15, 16.05], [-3.15, 3.17, 16.2], [-12.82, -3.8, 17.57], [-2.41, 2.82, 17.72], [-2.69, 1.2, 18.11], [-2.66, 0.0, 18.25], [-12.36, -1.2, 18.39], [-12.08, -2.82, 18.77], [-3.15, 3.8, 18.93], [-12.83, -3.21, 20.26], [-2.42, 4.12, 20.44], [-2.67, 5.76, 20.83], [-0.15, -0.03, 21.01], [-12.19, -5.81, 21.23], [-12.04, -4.15, 21.46], [-3.14, 3.08, 21.6], [-12.81, -3.62, 22.92], [-2.41, 3.1, 23.19], [-2.51, 1.47, 23.81], [-2.67, 0.28, 23.88], [-12.53, -0.8, 23.3], [-11.96, -2.32, 23.58], [-3.0, 4.31, 24.11], [-7.99, -4.29, 6.75], [-9.48, -4.64, 7.24], [-12.62, 0.84, 7.18], [-12.38, -0.37, 7.21], [-7.4, -1.54, 7.24], [-7.27, -3.18, 7.77], [-10.42, -3.47, 8.04], [-7.99, -3.23, 9.38], [-9.67, -2.87, 9.5], [-9.94, -1.2, 9.68], [-9.89, -0.04, 9.98], [-9.9, 1.13, 10.27], [-9.67, 2.79, 10.61], [-10.42, -3.78, 10.77], [-7.99, -3.8, 12.12], [-9.66, -4.15, 12.28], [-12.36, 1.2, 12.66], [-12.33, -0.0, 12.8], [-7.53, -1.2, 12.94], [-7.25, -2.82, 13.33], [-10.41, -3.17, 13.48], [-7.99, -3.17, 14.84], [-9.66, -2.82, 15.0], [-9.94, -1.2, 15.38], [-9.91, 0.0, 15.52], [-9.94, 1.2, 15.67], [-7.25, -4.15, 16.05], [-10.41, -3.8, 16.2], [-7.99, -3.8, 17.57], [-9.66, -4.15, 17.72], [-12.36, 1.2, 18.11], [-12.33, -0.0, 18.25], [-7.53, -1.2, 18.39], [-7.25, -2.82, 18.77], [-10.41, -3.17, 18.93], [-7.99, -3.15, 20.3], [-9.65, -2.72, 20.42], [-9.88, -1.06, 20.73], [-9.89, 0.1, 21.06], [-9.96, 1.25, 21.41], [-7.27, -4.04, 21.6], [-10.41, -3.63, 21.68], [-8.04, -3.49, 23.08], [-9.73, -3.75, 23.29], [-9.96, -5.4, 23.75], [-12.4, 0.4, 23.52], [-7.57, -0.89, 23.94], [-7.17, -2.52, 24.21], [-10.54, -2.65, 24.32], [-11.09, -1.88, 43.21], [-13.5, -0.14, 43.65], [-2.62, 5.09, 41.74], [-12.29, -3.63, 41.44], [-11.09, -1.88, 39.3], [-13.51, -0.15, 39.39], [-2.63, 5.08, 37.31], [-12.3, -3.63, 37.31], [-11.09, -1.89, 35.2], [-13.51, -0.15, 35.2], [-2.63, 5.08, 33.08], [-12.3, -3.63, 33.08], [-10.94, -1.83, 30.79], [-13.46, -0.19, 31.03], [-2.65, 5.31, 28.93], [-12.08, -3.66, 28.57], [-10.62, -2.2, 26.29], [-13.56, -0.38, 26.75], [-1.42, 1.6, 43.21], [-3.83, 3.35, 43.65], [-5.04, 1.61, 41.74], [-2.62, -0.14, 41.44], [-1.42, 1.6, 39.3], [-3.84, 3.33, 39.39], [-5.05, 1.6, 37.31], [-2.63, -0.15, 37.31], [-1.42, 1.6, 35.2], [-3.84, 3.34, 35.2], [-5.05, 1.6, 33.08], [-2.63, -0.15, 33.08], [-1.41, 1.61, 31.04], [-3.77, 3.42, 30.89], [-5.21, 1.57, 29.16], [-2.61, 0.03, 29.04], [-1.1, 1.28, 27.19], [-5.17, 3.94, 26.51], [-3.84, -1.88, 43.21], [-6.25, -0.14, 43.65], [-7.45, -1.88, 41.74], [-7.46, 3.34, 41.44], [-3.84, -1.88, 39.3], [-6.25, -0.15, 39.39], [-7.46, -1.89, 37.31], [-7.46, 3.34, 37.31], [-3.84, -1.89, 35.2], [-6.25, -0.15, 35.2], [-7.46, -1.89, 33.08], [-7.46, 3.34, 33.08], [-3.89, -1.91, 30.97], [-6.28, -0.14, 31.13], [-7.21, -1.64, 28.85], [-7.56, 3.33, 29.17], [-4.62, -1.3, 25.21], [-6.08, 0.13, 27.01], [-8.67, 1.6, 43.21], [-8.67, -3.62, 43.65], [-9.87, -5.36, 41.74], [-9.87, -0.14, 41.44], [-8.67, 1.6, 39.3], [-8.67, -3.63, 39.39], [-9.88, -5.37, 37.31], [-9.88, -0.15, 37.31], [-8.67, 1.6, 35.2], [-8.67, -3.63, 35.2], [-9.88, -5.37, 33.08], [-9.88, -0.15, 33.08], [-8.81, 1.56, 30.89], [-8.74, -3.65, 30.94], [-12.38, 1.2, 28.82], [-9.86, -0.18, 28.72], [-7.64, 2.6, 25.95], [-8.07, -3.39, 26.47]], "relaxed_positions_A": [[-5.57, 2.68, 6.75], [-7.06, 2.33, 7.24], [-7.78, 0.84, 7.18], [-7.54, -0.37, 7.21], [-4.99, 5.42, 7.24], [-4.86, 3.79, 7.77], [-8.01, 3.5, 8.04], [-5.57, 3.74, 9.38], [-7.25, 4.1, 9.5], [-5.11, -1.2, 9.68], [-5.05, -0.04, 9.98], [-5.06, 1.13, 10.27], [-4.83, 2.79, 10.61], [-8.0, 3.19, 10.77], [-5.57, 3.17, 12.12], [-7.25, 2.82, 12.28], [-7.53, 1.2, 12.66], [-7.5, 0.0, 12.8], [-2.69, -1.2, 12.94], [-4.83, 4.15, 13.33], [-5.57, -3.17, 13.48], [-5.57, 3.8, 14.84], [-7.25, 4.15, 15.0], [-5.11, -1.2, 15.38], [-5.08, 0.0, 15.52], [-5.11, 1.2, 15.67], [-4.83, 2.82, 16.05], [-7.99, 3.17, 16.2], [-5.57, 3.17, 17.57], [-7.25, 2.82, 17.72], [-7.53, 1.2, 18.11], [-7.5, 0.0, 18.25], [-2.69, -1.2, 18.39], [-4.83, 4.15, 18.77], [-5.57, -3.17, 18.93], [-5.58, 3.78, 20.29], [-4.83, -2.78, 20.44], [-5.06, -1.12, 20.76], [-5.11, 0.04, 21.08], [-5.23, 1.2, 21.42], [-4.85, 2.86, 21.57], [-8.0, 3.27, 21.71], [-5.55, 3.44, 23.06], [-7.24, 3.12, 23.27], [-7.48, 1.51, 23.87], [-7.51, 0.3, 23.9], [-2.94, -0.9, 24.03], [-4.61, 4.49, 24.11], [-5.55, -2.86, 24.42], [-12.82, -4.29, 6.75], [-2.22, 2.33, 7.24], [-2.95, 0.84, 7.18], [-2.7, -0.37, 7.21], [-12.24, -1.54, 7.24], [-12.11, -3.18, 7.77], [-3.17, 3.5, 8.04], [-12.83, -3.23, 9.38], [-2.42, 4.1, 9.5], [-2.69, 5.76, 9.68], [-0.22, -0.04, 9.98], [-12.32, -5.84, 10.27], [-12.08, -4.18, 10.61], [-3.16, 3.19, 10.77], [-12.82, -3.8, 12.12], [-2.41, 2.82, 12.28], [-2.69, 1.2, 12.66], [-2.66, 0.0, 12.8], [-12.36, -1.2, 12.94], [-12.08, -2.82, 13.33], [-3.15, 3.8, 13.48], [-12.82, -3.17, 14.84], [-2.41, 4.15, 15.0], [-2.69, 5.77, 15.38], [-0.24, 0.0, 15.52], [-12.36, -5.77, 15.67], [-12.08, -4.15, 16.05], [-3.15, 3.17, 16.2], [-12.82, -3.8, 17.57], [-2.41, 2.82, 17.72], [-2.69, 1.2, 18.11], [-2.66, 0.0, 18.25], [-12.36, -1.2, 18.39], [-12.08, -2.82, 18.77], [-3.15, 3.8, 18.93], [-12.83, -3.21, 20.26], [-2.42, 4.12, 20.44], [-2.68, 5.76, 20.82], [-0.16, -0.03, 21.03], [-12.2, -5.81, 21.24], [-12.04, -4.15, 21.47], [-3.14, 3.08, 21.6], [-12.81, -3.61, 22.92], [-2.41, 3.1, 23.19], [-2.51, 1.48, 23.84], [-2.68, 0.29, 23.9], [-12.52, -0.79, 23.31], [-11.98, -2.32, 23.61], [-2.99, 4.32, 24.11], [-7.99, -4.29, 6.75], [-9.48, -4.64, 7.24], [-12.62, 0.84, 7.18], [-12.38, -0.37, 7.21], [-7.4, -1.54, 7.24], [-7.27, -3.18, 7.77], [-10.42, -3.47, 8.04], [-7.99, -3.23, 9.38], [-9.67, -2.87, 9.5], [-9.94, -1.2, 9.68], [-9.89, -0.04, 9.98], [-9.9, 1.13, 10.27], [-9.67, 2.79, 10.61], [-10.42, -3.78, 10.77], [-7.99, -3.8, 12.12], [-9.66, -4.15, 12.28], [-12.36, 1.2, 12.66], [-12.33, 0.0, 12.8], [-7.53, -1.2, 12.94], [-7.25, -2.82, 13.33], [-10.41, -3.17, 13.48], [-7.99, -3.17, 14.84], [-9.66, -2.82, 15.0], [-9.94, -1.2, 15.38], [-9.91, 0.0, 15.52], [-9.94, 1.2, 15.67], [-7.25, -4.15, 16.05], [-10.41, -3.8, 16.2], [-7.99, -3.8, 17.57], [-9.66, -4.15, 17.72], [-12.36, 1.2, 18.11], [-12.33, 0.0, 18.25], [-7.53, -1.2, 18.39], [-7.25, -2.82, 18.77], [-10.41, -3.17, 18.93], [-7.99, -3.15, 20.3], [-9.65, -2.72, 20.42], [-9.88, -1.05, 20.72], [-9.9, 0.11, 21.06], [-9.98, 1.26, 21.41], [-7.27, -4.04, 21.6], [-10.41, -3.62, 21.68], [-8.04, -3.49, 23.08], [-9.74, -3.74, 23.3], [-9.98, -5.38, 23.76], [-12.42, 0.41, 23.54], [-7.59, -0.91, 23.99], [-7.17, -2.53, 24.22], [-10.55, -2.65, 24.33], [-11.09, -1.88, 43.27], [-13.5, -0.14, 43.7], [-2.62, 5.09, 41.79], [-12.29, -3.63, 41.5], [-11.09, -1.89, 39.35], [-13.51, -0.15, 39.44], [-2.63, 5.07, 37.36], [-12.3, -3.64, 37.36], [-11.09, -1.89, 35.25], [-13.51, -0.15, 35.25], [-2.63, 5.07, 33.14], [-12.3, -3.64, 33.14], [-10.94, -1.82, 30.86], [-13.46, -0.19, 31.05], [-2.62, 5.3, 28.94], [-12.07, -3.66, 28.51], [-10.6, -2.19, 26.31], [-13.52, -0.38, 26.75], [-1.42, 1.6, 43.27], [-3.83, 3.34, 43.7], [-5.04, 1.6, 41.79], [-2.62, -0.15, 41.5], [-1.42, 1.6, 39.35], [-3.84, 3.33, 39.44], [-5.05, 1.59, 37.36], [-2.63, -0.15, 37.36], [-1.42, 1.59, 35.25], [-3.84, 3.33, 35.25], [-5.05, 1.59, 33.14], [-2.63, -0.15, 33.14], [-1.42, 1.59, 31.09], [-3.77, 3.42, 30.9], [-5.2, 1.56, 29.18], [-2.6, 0.04, 29.03], [-1.09, 1.25, 27.14], [-5.15, 3.95, 26.53], [-3.84, -1.88, 43.27], [-6.25, -0.14, 43.7], [-7.45, -1.88, 41.79], [-7.46, 3.34, 41.5], [-3.84, -1.89, 39.35], [-6.25, -0.15, 39.44], [-7.46, -1.89, 37.36], [-7.46, 3.33, 37.36], [-3.84, -1.89, 35.25], [-6.26, -0.15, 35.25], [-7.46, -1.89, 33.14], [-7.46, 3.33, 33.14], [-3.88, -1.91, 31.02], [-6.27, -0.14, 31.15], [-7.25, -1.64, 28.88], [-7.57, 3.33, 29.18], [-4.64, -1.29, 25.22], [-6.1, 0.13, 27.0], [-8.67, 1.6, 43.27], [-8.67, -3.63, 43.7], [-9.87, -5.37, 41.79], [-9.87, -0.15, 41.5], [-8.67, 1.6, 39.35], [-8.67, -3.64, 39.44], [-9.88, -5.38, 37.36], [-9.88, -0.15, 37.36], [-8.67, 1.59, 35.25], [-8.67, -3.64, 35.25], [-9.88, -5.38, 33.14], [-9.88, -0.15, 33.14], [-8.81, 1.56, 30.94], [-8.74, -3.65, 30.95], [-12.39, 1.21, 28.84], [-9.86, -0.19, 28.74], [-7.64, 2.67, 26.04], [-8.09, -3.43, 26.49]], "largest_force_eV_per_A": 0.058}, "notes_on_the_results": {"warnings": ["The joined cell has rearranged, moving an atom of Li in LiI by 1.9 Å, and another search could end elsewhere.", "The crystals have begun to react or mix, and the values include that. These atoms have lost at least half of their shortest bonds to their own crystal, and are bonded to the other: 1 Li of LiI (from I to N)."]}, "run_times": ["structure search with the learned potential PET-MAD and D3 (219 atoms): 620 s on 16 vCPUs (AMD EPYC).", "r²SCAN+rVV10 potentials and edges of a bulk crystal in our DFT code, 2 runs (2 to 14 atoms): 4 to 5 s each on 16 vCPUs (AMD EPYC).", "HSE06 band edges of a bulk crystal in our DFT code, 2 runs (2 to 14 atoms): 6 to 16 s each on 16 vCPUs (AMD EPYC).", "r²SCAN+rVV10 relaxation of a slab in our DFT code, 3 runs (72 to 219 atoms): 44 to 462 s each on 16 vCPUs (AMD EPYC).", "r²SCAN+rVV10 single point of a slab in our DFT code, 3 runs (72 to 219 atoms): 34 to 225 s each on 16 vCPUs (AMD EPYC)."]}